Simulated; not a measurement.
{"formula": "Pt2SnBi", "space_group": "Pmmn", "property": "orbital make-up of the electronic states", "method": {"name": "r²SCAN, with Löwdin's projections of the states", "program": "our DFT code", "known_error": "In our tests on 61 crystals, our DFT code and VASP agreed within 0.05 eV on a centre and 1 point on a share nine times in ten, but another choice of orbitals often changes a share by 10 to 60% of itself, and typically moves a centre by 0.1 eV, or by 0.3 for an early metal's d and 0.7 for a metal's p."}, "notes": ["Our DFT code projects the states on free atoms' orbitals, made orthogonal by Löwdin's method, and our own script averages over energy, so counts and shares are approximate.", "A shell's centre is the mean energy of the middle 80% of its filled states, over all its element's atoms, and its marks are the means around their 10% and 90% points. Its count includes its share of the bonds, so a formally empty shell has one too.", "Energies are from the Fermi level, and states are counted down to −12 eV, or −17 for Sn 5s, Sn 5p, Bi 6s and Bi 6p. A shell may have gaps between its marks, so its centre is a mean and needn't be a level. Weight in a distant band can pull a mark far out, and the centre too.", "Densities of states are of both spins, and are converged to about 5%, except beside narrow peaks and in dips. Those at the Fermi level are averaged over about 0.1 eV, so beside a steep edge they take in its tail.", "The rest of the states lies in shells that aren't named, such as most elements' outer s, or in no orbital, as between the atoms. Most metals' empty p shells aren't projected on, so their neighbours' counts and shares take in part of that weight.", "These states are calculated without spin–orbit coupling, which would split Bi 6p, Pt 5d and Sn 5p."], "caution": "The crystal's structure or ground state is in some doubt; see the notes after the results.", "structure": {"origin_choice": 2, "cell": {"a": 4.193, "b": 5.534, "c": 7.469}, "sites": [["Pt", "4e", 0.25, 0.5026, 0.2324], ["Sn", "2a", 0.25, 0.25, 0.9209], ["Bi", "2b", 0.25, 0.75, 0.5823]], "relaxed_in": "r²SCAN", "starting_structure": "a guess, made by putting other elements into another crystal's structure, and relaxing or resizing it with learned potentials"}, "values": {"filled_shells": {"Pt 5d": {"electrons_per_atom": 9.0, "centre_eV": -3.57, "lower_mark_eV": -5.5, "upper_mark_eV": -1.8}, "Sn 5s": {"electrons_per_atom": 1.5, "centre_eV": -7.86, "lower_mark_eV": -9.6, "upper_mark_eV": -2.1}, "Sn 5p": {"electrons_per_atom": 2.5, "centre_eV": -3.96, "lower_mark_eV": -7.0, "upper_mark_eV": -0.9}, "Bi 6s": {"electrons_per_atom": 1.9, "centre_eV": -11.11, "lower_mark_eV": -12.6, "upper_mark_eV": -4.0}, "Bi 6p": {"electrons_per_atom": 3.1, "centre_eV": -3.66, "lower_mark_eV": -6.4, "upper_mark_eV": -0.6}}, "states_at_the_fermi_level_per_eV_per_atom": 0.42, "mean_states_per_eV_per_atom_in_ranges_from_the_fermi_level": {"−1.5 to 0 eV": 0.43, "−0.3 to 0 eV": 0.41, "0 to 0.3 eV": 0.39, "0 to 1.5 eV": 0.4}, "shares_at_the_fermi_level_percent": {"Pt 5d": 36, "Bi 6p": 28, "Sn 5p": 19, "Sn 5s": 6, "Bi 6s": 3, "the rest": 8}, "states_at_the_fermi_level_per_eV_per_atom_of_its_element": {"Pt 5d": 0.3, "Sn 5s": 0.11, "Sn 5p": 0.31, "Bi 6s": 0.048, "Bi 6p": 0.46}}, "ground_state": {"method": "r²SCAN", "program": "our DFT code", "energy_above_hull_meV_per_atom": 3, "magnetic_order": "none"}, "notes_on_the_results": {"notes": ["Within 1.5 eV of the Fermi level the density of states, per eV and atom and averaged over about 0.1 eV, is highest (0.49) at +1.15 eV. Within 1.5 eV of the Fermi level it is lowest (0.34) at the upper end of that range.", "The remaining notes are on the crystal's structure and ground state.", "Learned potentials relaxed some other structures of this formula and put them higher, and DFT didn't calculate them, so one may still be lower."]}, "run_times": {"this_property": ["Our DFT code, r²SCAN single point with density of states (8 atoms, 315 k-points, 1,728-point k-mesh for the density of states): 25 s on 16 vCPUs (AMD EPYC)."]}}